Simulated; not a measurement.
{"series": "Adsorption of single atoms on fluorinated β-Ga₂O₃(010), with 2.9 terminal F and 8.7 bridging F per nm²", "what_changes": "the element", "about": "These values are gathered from the members' own records, and the series may have further members that aren't given here. A pair of members is compared in the methods that have both. The methods disagree on it if two put it in opposite orders, each by more than any stated margin, and it's otherwise too close to tell if one is within that margin. Signs are counted likewise. A percentage is null where the mean size is within the margin. Agreement between methods doesn't show that they're right.", "quantities": [{"quantity": "adsorption energy, in eV", "methods_and_checks": ["Plane-wave PAW DFT, with one adsorbate in a periodic slab's cell. A learned potential proposed the poses, r²SCAN+rVV10 relaxed the best, and the other functionals took its lowest structure, which they relaxed again on metals and left as it was elsewhere, so another form may be lower in them. Each value is for the lowest structure found in which the adsorbate stays whole, counted from the clean slab and the free adsorbate, and is negative for binding. A member that reacted in every start, or in effect in its lowest structure, is missing. Reactions weren't searched for and no barrier was calculated, so a member with no remark on a lower product may be only metastable too. Members can also differ in their cell, as each one's coverage shows, and unlike surfaces in their slab's thickness and in how fully they're ended."], "members": [{"member": "H", "note": "0.7 per nm²; H bonded to the surface's O at 0.97 Å, reaching below the outermost atoms; counted from a metastable form of the clean slab; on a denser k-mesh than usual; this state may have a partly filled band, so its energy may depend more than usual on the coverage; its class is unchecked against measurements; its own record has a doubt", "r²SCAN+rVV10": -1.58, "rev-vdW-DF2": -2.13, "RPBE-D3": -1.93}, {"member": "N", "note": "0.7 per nm²; N bonded to the surface's Ga at 1.90 Å, with 1 Ga–O and 1 Ga–F bonds of the slab opened, reaching below the outermost atoms; counted from a metastable form of the clean slab; its class is unchecked against measurements", "r²SCAN+rVV10": -1.18, "rev-vdW-DF2": -1.54, "RPBE-D3": -1.34, "HSE06-D3": -1.2, "ωB97M-V": -0.96}, {"member": "O", "note": "0.7 per nm²; O bonded to the surface's Ga at 1.83 Å, with 1 Ga–O and 1 Ga–F bonds of the slab opened, reaching below the outermost atoms; counted from a metastable form of the clean slab; its class is unchecked against measurements", "r²SCAN+rVV10": -1.53, "rev-vdW-DF2": -1.86, "RPBE-D3": -1.5, "HSE06-D3": -1.32, "ωB97M-V": -1.33}, {"member": "F", "note": "0.7 per nm²; F bonded to the surface's Ga at 1.91 Å, with 1 Ga–F bond of the slab opened, reaching below the outermost atoms; counted from a metastable form of the clean slab; its class is unchecked against measurements", "r²SCAN+rVV10": -1.66, "rev-vdW-DF2": -1.69, "RPBE-D3": -1.38, "HSE06-D3": -1.27, "ωB97M-V": -1.25}, {"member": "Cl", "note": "0.7 per nm²; Cl bonded to the surface's Ga at 2.40 Å; counted from a metastable form of the clean slab; its class is unchecked against measurements", "r²SCAN+rVV10": -0.97, "rev-vdW-DF2": -0.93, "RPBE-D3": -0.69, "HSE06-D3": -0.77, "ωB97M-V": -0.64}], "agreement": {"margin": 0.05, "all methods": {"on_each_member's_sign": {"agree": 5, "disagree": 0}, "on_each_pair's_order": {"agree": 6, "disagree": 2, "too_close_to_tell": 2}}, "rev-vdW-DF2 against r²SCAN+rVV10": {"on_each_member's_sign": {"agree": 5, "disagree": 0}, "on_each_pair's_order": {"agree": 7, "disagree": 2, "too_close_to_tell": 1}, "mean_difference": -0.246, "mean_absolute_difference_as_percent_of_the_mean_size": 18.9, "mean_absolute_difference_in_changes_between_members_as_percent_of_their_mean_size": 84.8}, "RPBE-D3 against r²SCAN+rVV10": {"on_each_member's_sign": {"agree": 5, "disagree": 0}, "on_each_pair's_order": {"agree": 6, "disagree": 2, "too_close_to_tell": 2}, "mean_difference": 0.016, "mean_absolute_difference_as_percent_of_the_mean_size": 15.9, "mean_absolute_difference_in_changes_between_members_as_percent_of_their_mean_size": 95.5}, "HSE06-D3 against r²SCAN+rVV10": {"on_each_member's_sign": {"agree": 4, "disagree": 0}, "on_each_pair's_order": {"agree": 5, "disagree": 0, "too_close_to_tell": 1}, "mean_difference": 0.195, "mean_absolute_difference_as_percent_of_the_mean_size": 15.4, "mean_absolute_difference_in_changes_between_members_as_percent_of_their_mean_size": 51.2}, "ωB97M-V against r²SCAN+rVV10": {"on_each_member's_sign": {"agree": 4, "disagree": 0}, "on_each_pair's_order": {"agree": 5, "disagree": 1}, "mean_difference": 0.29, "mean_absolute_difference_as_percent_of_the_mean_size": 21.7, "mean_absolute_difference_in_changes_between_members_as_percent_of_their_mean_size": 30.6}}}]}